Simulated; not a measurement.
{"formula": "EuPtH6", "space_group": "R-3m", "property": "magnetic ground state among collinear orders", "method": {"name": "r²SCAN", "program": "dft", "known_error": "On compounds whose moments are Eu's in our tests, it told rightly whether a magnet has a net moment or is an antiferromagnet in 40 of 65, gave a net moment to 25 of the 51 antiferromagnets, and gave moments to all 6 that have no magnetic order. Its competing phases and elements may have used any of our builds. Put on one zero, their energies agreed within 0.13 meV per atom in nine of ten, but about one magnetic run in fifty ended in another state."}, "notes": ["The moments are spins alone, and a site's is that within a sphere whose radius is about 0.4 of its atom's shortest bond.", "The values with spin–orbit coupling rest on a further run, with no atom moved and the spins started along c. All the others leave it out.", "The polarisation is averaged over about 0.1 eV.", "r²SCAN can make the volume of a compound of divalent Eu 5% too small.", "r²SCAN can choose the wrong magnetic order in a metal."], "caution": "Some of these results are doubtful; see the notes after them.", "structure": {"cell": {"a": 4.742, "c": 12.27}, "sites": [["Eu", "3a", 0, 0, 0], ["Pt", "3b", 0, 0, 0.5], ["H", "18h", 0.165, 0.835, 0.4255]], "relaxed_in": "r²SCAN", "starting_structure": "a guess, made by putting other elements into another crystal's structure, and relaxing or resizing it with learned potentials"}, "values": {"magnetic_order": "ferromagnetic", "kind_of_order_is_decided_in_this_method": false, "net_moment_μB_per_formula_unit": 7.0, "magnetisation_T": 1.02, "site_moments_μB": {"Eu": 6.77}, "spin_polarisation_at_fermi_level_percent": 100, "whole_band_gap_of_the_insulating_spin_eV": 2.97, "with_spin_orbit": {"sizes_of_spin_moments_μB": {"Eu": 6.73}, "net_spin_moment_μB_per_formula_unit": 6.98}, "without_it_on_the_same_k_points": {"sizes_of_spin_moments_μB": {"Eu": 6.76}, "net_spin_moment_μB_per_formula_unit": 7.0}, "list_of_orders": [{"order": "parallel spins", "energy_meV_per_magnetic_atom": 0}, {"order": "spins opposed in 2/3 of the Eu–Eu pairs at 4.74 Å and 2/3 at 4.92 Å", "energy_meV_per_magnetic_atom": 4.1}, {"order": "spins opposed in 2/3 of the Eu–Eu pairs at 4.74 Å and 1/3 at 4.92 Å", "energy_meV_per_magnetic_atom": 4.9}, {"order": "spins opposed in none of the Eu–Eu pairs at 4.74 Å and all at 4.92 Å", "energy_meV_per_magnetic_atom": 6.7}]}, "ground_state": {"method": "r²SCAN", "program": "dft", "energy_above_hull_meV_per_atom": 0}, "notes_on_the_results": {"notes": ["By their coarse meshes of k-points, the list's energies can be several meV off.", "The magnetic order is undecided, since the lowest states are too close to rank with confidence. One of them has opposed spins and no net moment, and the values are for another.", "This is the lowest state found from four collinear starts. The list's distances and energies, per Eu, are from rougher runs with fewer k-points, on the structure relaxed from parallel spins. With the full k-points, and relaxed only where that promised a gain, the best other state lies 3.9 meV per Eu higher.", "It is a half-metal, with its gap in the minority spin. r²SCAN puts europium's filled 4f states too high, which often closes a gap, and then makes its magnetic order and spin polarisation unreliable. In that functional the crystal's electrons nearly fill whole bands, so the real one may well be a semiconductor.", "Spin–orbit coupling takes the ground state's density of states at the Fermi level from 0.04 to 0.23 per eV per atom."]}}